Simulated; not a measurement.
{"formula": "Na3Sr3AlSb4", "space_group": "P6_3mc", "property": "orbital make-up of the electronic states", "method": {"name": "r²SCAN+rVV10, with Löwdin's projections of the states", "program": "our DFT code", "known_error": "In our tests on 61 crystals, our DFT code and VASP agreed within 0.05 eV on a centre and 1 point on a share nine times in ten, but another choice of orbitals often changes a share by 10 to 60% of itself, and typically moves a centre by 0.1 eV, or by 0.3 for an early metal's d and 0.7 for a metal's p."}, "notes": ["Our DFT code projects the states on free atoms' orbitals, made orthogonal by Löwdin's method, and our own script averages over energy, so counts and shares are approximate.", "A shell's centre is the mean energy of the middle 80% of its filled states, over all its element's atoms, and its marks are the means around their 10% and 90% points. Its count includes its share of the bonds, so a formally empty shell has one too.", "Energies are from the valence-band top, and states are counted down to −17 eV. A shell may have gaps between its marks, so its centre is a mean and needn't be a level. Weight in a distant band can pull a mark far out, and the centre too.", "The shares of the highest filled and the lowest empty state are means over any states that are degenerate with them. Those within 0.3 eV can differ, since a flatter band nearby can outweigh that state.", "The empty d shell of Sr is projected on for the shares, and not for the counts.", "The d shell of Sr is wide enough to take in part of the neighbours' states, so its weight in the filled states can be too high.", "These states are calculated without spin–orbit coupling, which would split Sb 5p.", "The remaining notes are on the crystal's structure and ground state.", "Without spin–orbit coupling, a narrow gap in r²SCAN+rVV10 of a compound of Sb, Te, Hg or Tl can be too wide as well as too narrow.", "With spin–orbit coupling a gap in r²SCAN+rVV10 is usually too narrow, so it needn't be nearer the real one than the gap without."], "caution": "Some of these results are doubtful; see the notes after them.", "values": {"filled_shells": {"Al 3p": {"electrons_per_atom": 2.2, "centre_eV": null, "lower_mark_eV": null, "upper_mark_eV": -1.7}, "Sb 5s": {"electrons_per_atom": 1.7, "centre_eV": -8.62, "lower_mark_eV": -9.4, "upper_mark_eV": -6.2}, "Sb 5p": {"electrons_per_atom": 4.6, "centre_eV": -1.54, "lower_mark_eV": -3.2, "upper_mark_eV": -0.6}}, "shares_within_0.3_eV_of_the_valence_band_top_percent": {"Sb 5p": 88, "Sr 4d": 8, "Sb 5s": 1, "the rest": 3}, "shares_within_0.3_eV_of_the_conduction_band_bottom_percent": {"Sr 4d": 34, "Sb 5p": 13, "Sb 5s": 4, "Al 3p": 4, "the rest": 46}, "shares_of_the_highest_filled_state_percent": {"Sb 5p": 94, "Sr 4d": 3, "Sb 5s": 1, "the rest": 2}, "shares_of_the_lowest_empty_state_percent": {"Sr 4d": 29, "Sb 5p": 11, "Sb 5s": 6, "Al 3p": 4, "the rest": 50}}, "structure": {"cell": {"a": 10.159, "c": 7.962}, "sites": [["Na", "6c", 0.1386, 0.8614, 0], ["Sr", "6c", 0.479, 0.521, 0.3299], ["Al", "2b", "1/3", "2/3", 0.7014], ["Sb", "2b", "1/3", "2/3", 0.0487], ["Sb", "6c", 0.1867, 0.8133, 0.6069]], "relaxed_in": "r²SCAN+rVV10", "starting_structure": "a guess, made by putting other elements into another crystal's structure, and relaxing or resizing it with learned potentials"}, "ground_state": {"method": "r²SCAN+rVV10", "program": "our DFT code", "energy_above_hull_meV_per_atom": 0, "magnetic_order": "none"}, "notes_on_the_results": {"notes": ["Part of Al 3p lies far down, among the s bands, which pull its lower mark down to −8.6 eV, and can pull its centre too, which comes out at −4.14 eV, so neither is given as a value.", "The rest of the states lies in shells that aren't named, such as most elements' outer s, or in no orbital, as between the atoms. At the conduction-band bottom it is so large that the named shells are a poor description. Most metals' empty p shells aren't projected on, so their neighbours' counts and shares take in part of that weight."]}, "run_times": {"this_property": ["Our DFT code, r²SCAN+rVV10 single point with density of states, 2 runs (22 atoms, 4×4×4 k-mesh, 7×7×7 k-mesh for the density of states): 89 s to 1.9 min each on 16 vCPUs (Intel Xeon).", "Of these, the runs added for the analysis of the shells (methods run: r²SCAN+rVV10) used 24 vCPU-minutes.", "Of these, the runs added for the analysis of the band edges (methods run: r²SCAN+rVV10) used 30 vCPU-minutes.", "A calculation may also rest on runs that weren't added for it."]}}